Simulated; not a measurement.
{"material": "C2/m Ga₄GeO₈(20-1) on Pnma MgB₄(100)", "family": "junctions of semiconductors and insulators", "design": {"substrate": "MgB4", "film": "Ga4GeO8", "fit": 1}, "method": "One abrupt interface between two stoichiometric slabs in vacuum, at 0 K, with the film strained to the substrate. Indices are on the axes of each space group's standard setting. Each crystal was relaxed beforehand in r²SCAN+rVV10 in VASP. The learned potential PET-MAD ranked its faces and endings, and with D3 chose the arrangement, and but for magnetic metals and some other magnets set the film's thinning and inner displacements and each slab's far face, which DFT holds as they are. r²SCAN+rVV10 in our DFT code (PAW, 480 eV, dipole correction) relaxed up to 6 Å on each side of the interface, and the same atoms of each slab alone, for up to three pairs of endings. The values are those of the pair with the highest work of separation less the cost of its two cuts, which is the potential's less what the bare slabs gain in DFT. Band edges are those of the unstrained bulk crystals in HSE06, plus any spin–orbit shift from r²SCAN in VASP, lined up by the atoms' potentials in each slab's middle, and followed to the interface along any field there.", "check_against_measurements": {"summary": "The valence offsets were compared with published measurements on 103 pairs, whatever face was measured, and the conduction offsets on 40, many of them derived from measured gaps. They were 0.91 and 0.93 eV off (root mean square). Half of the valence offsets were within 0.38 eV, but 19 missed by over 1 eV, and the worst by 3.9 eV. Sorted afterwards, those with a face that is said to be made neutral by a partly filled plane, or with a warning of a field, did no better than predicting no change, and those with a gap of over 6 eV were about 1.2 eV off. The work and the dipole are unchecked. About a fifth of the library was added after this comparison: most of its magnets, ordered alloys and semimetals, every crystal of over 24 atoms, and those with Pr, Nd or a noble gas.", "properties": {"valence offset": {"bar": "missed, with a mean error in a change of 0.92 eV, against a bar of 0.35 and 1.76 for predicting no change", "least_change_taken_as_resolved": "0.95 eV"}, "conduction offset": {"bar": "missed, with a mean error in a change of 0.70 eV, against a bar of 0.35 and 1.42 for predicting no change", "least_change_taken_as_resolved": "0.95 eV"}}}, "known_limit": "Our DFT code often warns that a k-mesh, which is shifted off Γ, lacks the crystal's symmetry. For 107 bulk crystals with that warning, the HSE06 gaps were within 0.1 eV of VASP's. Its effect on the slabs is untested.", "warnings": ["Nothing tests how far the two crystals would react in time, or whether this interface could be grown. Other faces, endings or oxygen contents can give very different values."], "caution": "Some of these results are doubtful; see the notes after them.", "substrate": {"formula": "MgB4", "space_group": "Pnma", "lattice_lengths_A": [5.467, 4.377, 7.393], "face": "(100)", "cells_in_the_ending": 1, "outer_planes_before_relaxing": "MgB, B₂ at 0.5 Å, B at 1.0 Å, B at 1.3 Å", "on_the_relaxed_bare_face": "each element's outermost atom lies at a depth of 0.0 Å for B and 0.1 Å for Mg", "hse06_gap_eV": 0.67, "r2scan_rvv10_gap_without_spin_orbit_coupling_eV": 0.44, "spin_orbit_coupling_included": false, "bare_ionisation_energy_eV": 3.3, "bare_electron_affinity_eV": 2.63}, "film": {"formula": "Ga4GeO8", "space_group": "C2/m", "lattice_lengths_A": [12.183, 3.007, 9.402], "face": "(20-1)", "cells_in_the_ending": 1, "outer_planes_before_relaxing": "O, Ga at 1.0 Å, GaO₂ at 2.2 Å, O at 2.6 Å", "on_the_relaxed_bare_face": "each element's outermost atom lies at a depth of 0.0 Å for O, 0.9 Å for Ga and 3.2 Å for Ge", "note": "The lattice lengths are the unstrained crystal's, and the bare levels the strained film's.", "hse06_gap_eV": 4.25, "r2scan_rvv10_gap_without_spin_orbit_coupling_eV": 3.02, "spin_orbit_coupling_included": true, "bare_ionisation_energy_eV": 10.38, "bare_electron_affinity_eV": 6.13}, "fit": "3 cells of Ga₄GeO₈(20-1) on 2 of MgB₄(100), with [1-32] along [011], in 64.7 Å² and 277 atoms; the film is strained by −3.0% and −4.2% in the plane and +4.7% along its normal", "values": {"valence_offset_eV": -5.82, "conduction_offset_eV": -2.25, "work_of_separation_J_per_m2": 0.91, "shortest_distance_across_A": 1.97, "interface_dipole_eV": 1.25, "alignment": "a broken gap (type III), with the lower conduction edge in Ga₄GeO₈ and the higher valence edge in MgB₄"}, "standard_errors": {"valence_offset_eV": 0.2, "conduction_offset_eV": 0.2, "interface_dipole_eV": 0.2}, "definitions": {"valence_offset_eV": "The film's valence edge less the substrate's.", "conduction_offset_eV": "The film's conduction edge less the substrate's.", "work_of_separation_J_per_m2": "The energy to part the interface into two relaxed slabs, with the film still strained.", "shortest_distance_across_A": "The shortest distance between an atom of the substrate and one of the film.", "interface_dipole_eV": "How far joining raises the film's levels against the substrate's, from where a common vacuum level puts them.", "standard_errors": "Rough allowances for tied endings, a field in a slab, charge in r²SCAN's bands or a semimetal's gap on the k-mesh. They aren't statistical, and leave out the method's own error."}, "search": ["the learned potential PET-MAD, with D3's dispersion, relaxed 32 placings, and has a work of separation of 1.28 J/m² for this one", "MgB₄ ends, before relaxing and in one cell of its face, in MgB, B₂ at 0.5 Å, B at 1.0 Å, B at 1.3 Å", "Ga₄GeO₈ ends, before relaxing and in one cell of its face, in O, Ga at 1.0 Å, GaO₂ at 2.2 Å, O at 2.6 Å"], "other_endings": [], "bonding": "shortest distance across 1.97 Å (O–Mg, the film's atom first); contacts within 1.17 times their covalent radii and 0.7 Å of both atoms' shortest: O–Mg 4.6 per nm² at 1.97–2.15 Å, Ga–Mg 1.5 per nm² at 2.81 Å", "structure": {"cell_A": [[4.377, 7.393, 0.0], [-4.377, 7.393, 0.0], [0.0, 0.0, 56.0]], "symbols": "Mg B B B B B B B B Mg Mg B B B B B B B B Mg Mg B B B B B B B B Mg Mg B B B B B B B B Mg Mg B B B B B B B B Mg Mg B B B B B B B B Mg Mg B B B B B B B B Mg Mg B B B B B B B B Mg Mg B B B B B B B B Mg Mg B B B B B B B B Mg Mg B B B B B B B B Mg Mg B B B B B B B B Mg Mg B B B B B B B B Mg Mg B B B B B B B B Mg Mg B B B B B B B B Mg Mg B B B B B B B B Mg O Ga O O Ga O Ge O Ga O O Ga O O Ga O O Ga O Ge O Ga O O Ga O O Ga O O Ga O Ge O Ga O O Ga O O Ga O O Ga O Ge O Ga O O Ga O O Ga O O Ga O Ge O Ga O O Ga O O Ga O O Ga O Ge O Ga O O Ga O O Ga O O Ga O Ge O Ga O O Ga O O Ga O O Ga O Ge O Ga O O Ga O O Ga O O Ga O Ge O Ga O O Ga O", "substrate_atoms": 160, "positions_from_the_learned_potential_A": [[1.1, 6.39, 6.99], [1.09, 2.84, 6.99], [0.28, 4.25, 7.02], [1.9, 4.25, 7.02], [-3.28, 8.63, 7.48], [-1.1, 12.44, 7.45], [-0.26, 7.94, 8.24], [-1.93, 7.94, 8.24], [3.28, 6.38, 8.53], [-1.1, 10.11, 8.21], [1.1, 4.65, 9.29], [-3.28, 8.48, 9.3], [0.25, 6.91, 9.61], [1.93, 6.91, 9.61], [1.09, 2.53, 10.17], [3.28, 6.22, 10.38], [-0.26, 10.62, 10.9], [-1.93, 10.62, 10.9], [-1.09, 12.18, 11.35], [-1.09, 8.42, 11.4], [1.09, 6.37, 11.88], [1.09, 2.6, 11.93], [0.25, 4.16, 12.37], [1.93, 4.16, 12.37], [-3.28, 8.52, 12.85], [-1.09, 12.22, 13.17], [-0.25, 7.86, 13.64], [-1.93, 7.86, 13.64], [3.28, 6.3, 14.09], [-1.09, 10.06, 14.13], [1.09, 4.72, 14.62], [-3.28, 8.49, 14.66], [0.25, 6.93, 15.1], [1.93, 6.93, 15.1], [1.09, 2.57, 15.58], [3.28, 6.27, 15.9], [-0.25, 10.63, 16.38], [-1.93, 10.63, 16.38], [-1.09, 12.18, 16.82], [-1.09, 8.42, 16.86], [1.09, 6.37, 17.35], [1.09, 2.6, 17.39], [0.25, 4.16, 17.84], [1.93, 4.16, 17.84], [-3.28, 8.52, 18.31], [-1.09, 12.22, 18.64], [-0.25, 7.86, 19.11], [-1.93, 7.86, 19.11], [3.28, 6.3, 19.56], [-1.09, 10.06, 19.6], [1.09, 4.72, 20.09], [-3.28, 8.49, 20.13], [0.25, 6.93, 20.57], [1.93, 6.93, 20.57], [1.09, 2.57, 21.05], [3.28, 6.27, 21.37], [-0.25, 10.63, 21.85], [-1.93, 10.63, 21.85], [-1.09, 12.18, 22.29], [-1.09, 8.42, 22.33], [1.1, 6.37, 22.96], [1.09, 2.63, 22.89], [0.26, 4.17, 23.33], [1.93, 4.17, 23.33], [-3.28, 8.59, 23.85], [-1.09, 12.26, 24.05], [-0.25, 7.89, 24.61], [-1.94, 7.89, 24.6], [3.28, 6.33, 24.91], [-1.1, 10.12, 25.04], [1.1, 4.75, 26.22], [-3.29, 8.44, 25.69], [0.25, 6.9, 26.01], [1.94, 6.89, 26.0], [1.09, 2.38, 26.78], [3.28, 6.13, 26.7], [-0.29, 10.52, 27.25], [-1.89, 10.51, 27.26], [-1.1, 11.93, 27.24], [-1.07, 8.25, 27.9], [-3.28, 6.39, 6.99], [1.09, 10.24, 6.99], [0.28, 11.64, 7.02], [-2.47, 4.25, 7.02], [1.09, 8.63, 7.48], [-1.1, 5.04, 7.45], [-0.26, 0.55, 8.24], [2.45, 7.94, 8.24], [-1.1, 6.38, 8.53], [-1.1, 2.72, 8.21], [1.1, 12.04, 9.29], [1.09, 8.48, 9.3], [0.25, 14.3, 9.61], [-2.44, 6.91, 9.61], [1.09, 9.92, 10.17], [-1.1, 6.22, 10.38], [-0.26, 3.22, 10.9], [2.45, 10.62, 10.9], [-1.09, 4.79, 11.35], [3.28, 8.42, 11.4], [-3.28, 6.37, 11.88], [1.09, 10.0, 11.93], [0.25, 11.55, 12.37], [-2.44, 4.16, 12.37], [1.09, 8.52, 12.85], [-1.09, 4.82, 13.17], [-0.25, 0.46, 13.64], [2.44, 7.86, 13.64], [-1.09, 6.3, 14.09], [-1.09, 2.67, 14.13], [1.09, 12.12, 14.62], [1.09, 8.49, 14.66], [0.25, 14.32, 15.1], [-2.44, 6.93, 15.1], [1.09, 9.96, 15.58], [-1.09, 6.27, 15.9], [-0.25, 3.23, 16.38], [2.44, 10.63, 16.38], [-1.09, 4.79, 16.82], [3.28, 8.42, 16.86], [-3.28, 6.37, 17.35], [1.09, 10.0, 17.39], [0.25, 11.55, 17.84], [-2.44, 4.16, 17.84], [1.09, 8.52, 18.31], [-1.09, 4.82, 18.64], [-0.25, 0.46, 19.11], [2.44, 7.86, 19.11], [-1.09, 6.3, 19.56], [-1.09, 2.67, 19.6], [1.09, 12.12, 20.09], [1.09, 8.49, 20.13], [0.25, 14.32, 20.57], [-2.44, 6.93, 20.57], [1.09, 9.96, 21.05], [-1.09, 6.27, 21.37], [-0.25, 3.23, 21.85], [2.44, 10.63, 21.85], [-1.09, 4.79, 22.29], [3.28, 8.42, 22.33], [-3.28, 6.37, 22.96], [1.1, 10.02, 22.89], [0.26, 11.56, 23.33], [-2.44, 4.17, 23.33], [1.09, 8.59, 23.85], [-1.09, 4.88, 24.05], [-0.25, 0.5, 24.61], [2.44, 7.89, 24.6], [-1.09, 6.34, 24.92], [-1.09, 2.75, 25.01], [1.09, 12.14, 26.21], [1.1, 8.44, 25.7], [0.25, 14.28, 26.0], [-2.44, 6.9, 26.01], [1.11, 9.78, 26.78], [-1.09, 6.16, 26.72], [-0.28, 3.16, 27.23], [2.48, 10.55, 27.23], [-1.1, 4.57, 27.25], [3.3, 8.33, 27.56], [-2.52, 4.95, 49.01], [-1.06, 5.18, 48.08], [1.85, 6.63, 46.86], [-1.06, 3.86, 46.62], [1.86, 9.98, 46.43], [3.31, 8.8, 46.6], [3.31, 7.14, 45.79], [-2.52, 5.58, 44.85], [-1.06, 4.46, 44.6], [1.86, 10.45, 44.5], [1.85, 7.7, 44.64], [1.86, 8.98, 43.34], [-1.06, 4.61, 42.65], [3.32, 9.01, 42.27], [-2.52, 4.66, 41.58], [3.31, 6.1, 40.46], [1.86, 10.64, 40.37], [-1.06, 1.93, 40.33], [1.86, 8.2, 39.97], [1.86, 6.55, 39.28], [-1.06, 4.9, 38.59], [1.86, 11.17, 38.24], [-1.06, 2.46, 38.19], [3.31, 7.0, 38.11], [3.32, 8.45, 36.99], [1.86, 11.49, 36.3], [1.86, 8.49, 35.92], [-1.06, 4.17, 35.25], [-1.06, 5.5, 33.98], [-1.06, 2.71, 34.01], [1.86, 8.72, 34.04], [3.32, 7.65, 33.57], [-2.53, 6.01, 32.82], [-2.51, 4.37, 32.01], [-1.06, 3.17, 32.09], [1.84, 9.35, 31.74], [1.84, 6.52, 31.66], [1.81, 7.96, 30.47], [3.31, 8.04, 29.5], [0.4, 4.95, 49.01], [1.85, 5.18, 48.08], [0.39, 14.02, 46.86], [1.86, 3.86, 46.62], [0.4, 2.59, 46.43], [-2.52, 8.8, 46.6], [-2.52, 7.14, 45.79], [0.4, 5.58, 44.85], [1.85, 4.46, 44.6], [0.4, 3.05, 44.5], [-3.98, 7.7, 44.64], [0.4, 1.58, 43.34], [1.86, 4.61, 42.65], [-2.52, 9.01, 42.27], [0.4, 4.66, 41.58], [-2.52, 6.1, 40.46], [0.4, 3.25, 40.37], [-2.52, 9.32, 40.33], [0.4, 0.81, 39.97], [0.4, 13.94, 39.28], [1.86, 4.9, 38.59], [0.4, 3.78, 38.24], [-2.52, 9.85, 38.19], [-2.52, 7.0, 38.11], [-2.52, 8.45, 36.99], [0.4, 4.09, 36.3], [0.4, 1.1, 35.92], [1.86, 4.2, 35.25], [1.87, 5.49, 33.94], [-2.53, 10.12, 34.04], [0.4, 1.32, 34.04], [-2.52, 7.65, 33.6], [0.4, 6.01, 32.82], [0.39, 4.37, 32.01], [1.85, 3.21, 32.13], [0.41, 1.95, 31.74], [0.41, 13.91, 31.66], [-3.94, 7.96, 30.47], [-2.43, 8.05, 29.5], [-1.06, 12.34, 49.01], [0.4, 12.57, 48.08], [-1.06, 6.63, 46.86], [0.4, 11.25, 46.62], [-1.06, 9.98, 46.43], [0.4, 8.8, 46.6], [0.39, 7.14, 45.79], [-1.06, 12.97, 44.85], [0.4, 11.85, 44.6], [-1.06, 10.45, 44.5], [-1.06, 7.7, 44.64], [-1.06, 8.98, 43.34], [0.4, 12.0, 42.65], [0.4, 9.01, 42.27], [-1.06, 12.05, 41.58], [0.4, 6.1, 40.46], [-1.06, 10.64, 40.37], [0.4, 9.32, 40.33], [-1.06, 8.2, 39.97], [-1.06, 6.55, 39.28], [0.4, 12.29, 38.59], [-1.06, 11.17, 38.24], [0.4, 9.85, 38.19], [0.4, 7.0, 38.11], [0.4, 8.45, 36.99], [-1.06, 11.49, 36.3], [-1.06, 8.49, 35.92], [0.4, 11.59, 35.25], [0.38, 12.88, 33.94], [0.41, 10.12, 34.04], [-1.06, 8.73, 34.03], [0.4, 7.65, 33.6], [3.31, 6.04, 32.75], [-1.06, 11.77, 31.95], [0.4, 10.6, 32.13], [-1.06, 9.34, 31.89], [-1.06, 6.47, 31.72], [-1.06, 7.96, 30.67], [0.3, 8.05, 29.49]], "relaxed_positions_A": [[1.1, 6.39, 6.99], [1.09, 2.84, 6.99], [0.28, 4.25, 7.02], [1.9, 4.25, 7.02], [-3.28, 8.63, 7.48], [-1.1, 12.44, 7.45], [-0.26, 7.94, 8.24], [-1.93, 7.94, 8.24], [3.28, 6.38, 8.53], [-1.1, 10.11, 8.21], [1.1, 4.65, 9.29], [-3.28, 8.48, 9.3], [0.25, 6.91, 9.61], [1.93, 6.91, 9.61], [1.09, 2.53, 10.17], [3.28, 6.22, 10.38], [-0.26, 10.62, 10.9], [-1.93, 10.62, 10.9], [-1.09, 12.18, 11.35], [-1.09, 8.42, 11.4], [1.09, 6.37, 11.88], [1.09, 2.6, 11.93], [0.25, 4.16, 12.37], [1.93, 4.16, 12.37], [-3.28, 8.52, 12.85], [-1.09, 12.22, 13.17], [-0.25, 7.86, 13.64], [-1.93, 7.86, 13.64], [3.28, 6.3, 14.09], [-1.09, 10.06, 14.13], [1.09, 4.72, 14.62], [-3.28, 8.49, 14.66], [0.25, 6.93, 15.1], [1.93, 6.93, 15.1], [1.09, 2.57, 15.58], [3.28, 6.27, 15.9], [-0.25, 10.63, 16.38], [-1.93, 10.63, 16.38], [-1.09, 12.18, 16.82], [-1.09, 8.42, 16.86], [1.09, 6.37, 17.35], [1.09, 2.6, 17.39], [0.25, 4.16, 17.84], [1.93, 4.16, 17.84], [-3.28, 8.52, 18.31], [-1.09, 12.22, 18.64], [-0.25, 7.86, 19.11], [-1.93, 7.86, 19.11], [3.28, 6.3, 19.56], [-1.09, 10.06, 19.6], [1.09, 4.72, 20.09], [-3.28, 8.49, 20.13], [0.25, 6.93, 20.57], [1.93, 6.93, 20.57], [1.09, 2.57, 21.05], [3.28, 6.27, 21.37], [-0.25, 10.63, 21.85], [-1.93, 10.63, 21.85], [-1.09, 12.18, 22.29], [-1.09, 8.42, 22.33], [1.1, 6.34, 23.08], [1.09, 2.64, 22.88], [0.25, 4.18, 23.29], [1.94, 4.18, 23.29], [-3.28, 8.6, 23.85], [-1.09, 12.26, 24.05], [-0.25, 7.91, 24.62], [-1.94, 7.91, 24.62], [3.28, 6.32, 24.93], [-1.1, 10.18, 25.03], [1.1, 4.96, 26.99], [-3.28, 8.47, 25.69], [0.25, 6.89, 25.99], [1.94, 6.88, 25.98], [1.1, 2.35, 26.89], [3.28, 6.1, 26.71], [-0.3, 10.44, 27.37], [-1.88, 10.44, 27.37], [-1.09, 11.87, 27.29], [-1.08, 8.22, 27.85], [-3.28, 6.39, 6.99], [1.09, 10.24, 6.99], [0.28, 11.64, 7.02], [-2.47, 4.25, 7.02], [1.09, 8.63, 7.48], [-1.1, 5.04, 7.45], [-0.26, 0.55, 8.24], [2.45, 7.94, 8.24], [-1.1, 6.38, 8.53], [-1.1, 2.72, 8.21], [1.1, 12.04, 9.29], [1.09, 8.48, 9.3], [0.25, 14.3, 9.61], [-2.44, 6.91, 9.61], [1.09, 9.92, 10.17], [-1.1, 6.22, 10.38], [-0.26, 3.22, 10.9], [2.45, 10.62, 10.9], [-1.09, 4.79, 11.35], [3.28, 8.42, 11.4], [-3.28, 6.37, 11.88], [1.09, 10.0, 11.93], [0.25, 11.55, 12.37], [-2.44, 4.16, 12.37], [1.09, 8.52, 12.85], [-1.09, 4.82, 13.17], [-0.25, 0.46, 13.64], [2.44, 7.86, 13.64], [-1.09, 6.3, 14.09], [-1.09, 2.67, 14.13], [1.09, 12.12, 14.62], [1.09, 8.49, 14.66], [0.25, 14.32, 15.1], [-2.44, 6.93, 15.1], [1.09, 9.96, 15.58], [-1.09, 6.27, 15.9], [-0.25, 3.23, 16.38], [2.44, 10.63, 16.38], [-1.09, 4.79, 16.82], [3.28, 8.42, 16.86], [-3.28, 6.37, 17.35], [1.09, 10.0, 17.39], [0.25, 11.55, 17.84], [-2.44, 4.16, 17.84], [1.09, 8.52, 18.31], [-1.09, 4.82, 18.64], [-0.25, 0.46, 19.11], [2.44, 7.86, 19.11], [-1.09, 6.3, 19.56], [-1.09, 2.67, 19.6], [1.09, 12.12, 20.09], [1.09, 8.49, 20.13], [0.25, 14.32, 20.57], [-2.44, 6.93, 20.57], [1.09, 9.96, 21.05], [-1.09, 6.27, 21.37], [-0.25, 3.23, 21.85], [2.44, 10.63, 21.85], [-1.09, 4.79, 22.29], [3.28, 8.42, 22.33], [-3.28, 6.34, 23.07], [1.1, 10.03, 22.88], [0.25, 11.57, 23.29], [-2.44, 4.18, 23.29], [1.1, 8.6, 23.85], [-1.09, 4.87, 24.05], [-0.25, 0.51, 24.62], [2.44, 7.9, 24.62], [-1.09, 6.33, 24.94], [-1.09, 2.8, 25.0], [1.09, 12.35, 26.99], [1.1, 8.47, 25.69], [0.26, 14.27, 25.98], [-2.44, 6.89, 25.99], [1.1, 9.74, 26.89], [-1.09, 6.13, 26.73], [-0.3, 3.08, 27.35], [2.49, 10.47, 27.35], [-1.09, 4.5, 27.28], [3.29, 8.29, 27.55], [-2.53, 4.92, 49.01], [-1.07, 5.14, 48.09], [1.85, 6.59, 46.86], [-1.07, 3.82, 46.62], [1.85, 9.95, 46.43], [3.31, 8.76, 46.6], [3.31, 7.11, 45.8], [-2.53, 5.54, 44.86], [-1.07, 4.42, 44.6], [1.85, 10.41, 44.5], [1.85, 7.67, 44.64], [1.85, 8.94, 43.34], [-1.07, 4.57, 42.65], [3.31, 8.97, 42.27], [-2.53, 4.62, 41.58], [3.31, 6.07, 40.46], [1.85, 10.61, 40.38], [-1.07, 1.89, 40.33], [1.85, 8.17, 39.98], [1.85, 6.52, 39.28], [-1.07, 4.86, 38.59], [1.85, 11.14, 38.24], [-1.07, 2.42, 38.19], [3.31, 6.96, 38.11], [3.31, 8.41, 36.99], [1.85, 11.45, 36.3], [1.85, 8.46, 35.92], [-1.07, 4.12, 35.23], [-1.07, 5.45, 33.98], [-1.07, 2.67, 34.0], [1.85, 8.67, 34.01], [3.31, 7.59, 33.61], [-2.53, 5.96, 32.82], [-2.52, 4.32, 32.0], [-1.07, 3.12, 32.05], [1.83, 9.28, 31.75], [1.83, 6.48, 31.67], [1.8, 7.9, 30.46], [3.31, 7.94, 29.49], [0.39, 4.92, 49.01], [1.85, 5.14, 48.09], [0.39, 13.99, 46.86], [1.85, 3.82, 46.62], [0.39, 2.55, 46.43], [-2.53, 8.76, 46.6], [-2.53, 7.11, 45.8], [0.39, 5.54, 44.86], [1.85, 4.42, 44.6], [0.39, 3.02, 44.5], [-3.99, 7.67, 44.64], [0.39, 1.55, 43.34], [1.85, 4.57, 42.65], [-2.53, 8.97, 42.27], [0.39, 4.62, 41.58], [-2.53, 6.07, 40.46], [0.39, 3.22, 40.38], [-2.53, 9.29, 40.33], [0.39, 0.78, 39.98], [0.39, 13.91, 39.28], [1.85, 4.86, 38.59], [0.39, 3.75, 38.24], [-2.53, 9.82, 38.19], [-2.53, 6.96, 38.11], [-2.53, 8.41, 36.99], [0.39, 4.06, 36.3], [0.39, 1.07, 35.92], [1.85, 4.15, 35.23], [1.86, 5.45, 33.94], [-2.54, 10.07, 34.02], [0.39, 1.28, 34.01], [-2.53, 7.59, 33.64], [0.4, 5.96, 32.82], [0.38, 4.32, 32.0], [1.84, 3.15, 32.09], [0.41, 1.89, 31.75], [0.41, 13.87, 31.67], [-3.94, 7.9, 30.46], [-2.44, 7.95, 29.48], [-1.07, 12.31, 49.01], [0.39, 12.54, 48.09], [-1.07, 6.59, 46.86], [0.39, 11.22, 46.62], [-1.07, 9.95, 46.43], [0.39, 8.76, 46.6], [0.39, 7.11, 45.8], [-1.07, 12.94, 44.86], [0.39, 11.82, 44.6], [-1.07, 10.41, 44.5], [-1.07, 7.67, 44.64], [-1.07, 8.94, 43.34], [0.39, 11.97, 42.65], [0.39, 8.97, 42.27], [-1.07, 12.02, 41.58], [0.39, 6.07, 40.46], [-1.07, 10.61, 40.38], [0.39, 9.29, 40.33], [-1.07, 8.17, 39.98], [-1.07, 6.52, 39.28], [0.39, 12.26, 38.59], [-1.07, 11.14, 38.24], [0.39, 9.82, 38.19], [0.39, 6.96, 38.11], [0.39, 8.41, 36.99], [-1.07, 11.45, 36.3], [-1.07, 8.46, 35.92], [0.39, 11.54, 35.23], [0.38, 12.84, 33.94], [0.4, 10.07, 34.02], [-1.07, 8.68, 34.01], [0.39, 7.59, 33.64], [3.31, 5.98, 32.75], [-1.07, 11.72, 31.95], [0.4, 10.54, 32.09], [-1.07, 9.27, 31.88], [-1.07, 6.43, 31.73], [-1.07, 7.89, 30.64], [0.3, 7.95, 29.47]], "largest_force_eV_per_A": 0.051}, "notes_on_the_results": {"warnings": ["The slab of MgB₄ carries a field, by which its levels are put 0.31 eV higher at the interface than in its middle. The values are less sure for that.", "Alone, the slab of MgB₄ has states deep in its gap, as a face that isn't fully reconstructed does. Its bare levels, the dipole and the work may therefore be far from a real surface's, and so may the line-up where the crystals hardly bond.", "The slab of Ga₄GeO₈ carries a field, by which its levels are put 0.30 eV lower at the interface than in its middle. The values are less sure for that.", "In the slab of Ga₄GeO₈, the elements' potentials have shifted from the bulk's by amounts that differ by 0.25 eV, and their mean places its edges.", "In r²SCAN's narrower gaps the two crystals' bands overlap, so charge that passes between them may make the offsets too small.", "The joined cell has rearranged, moving an atom of Mg in MgB₄ by 1.5 Å, and another search could end elsewhere.", "Alone, the slab of MgB₄ has rearranged, moving an atom of Mg by 1.4 Å, much as in the joined cell. Its bare levels are that slab's, and the work is measured against it."]}, "run_times": ["structure search with the learned potential PET-MAD and D3 (277 atoms): 605 s on 16 vCPUs (Intel Xeon).", "r²SCAN+rVV10 potentials and edges of a bulk crystal in our DFT code, 2 runs (13 to 20 atoms): 4 to 10 s each on 16 vCPUs (AMD EPYC, Intel Xeon).", "HSE06 band edges of a bulk crystal in our DFT code, 2 runs (13 to 20 atoms): 6 to 13 s each on 16 vCPUs (AMD EPYC, Intel Xeon).", "r²SCAN+rVV10 relaxation of a slab in our DFT code, 3 runs (117 to 277 atoms): 59 to 733 s each on 16 vCPUs (AMD EPYC).", "r²SCAN+rVV10 single point of a slab in our DFT code, 3 runs (117 to 277 atoms): 113 to 552 s each on 16 vCPUs (AMD EPYC, Intel Xeon)."]}